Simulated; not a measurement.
{"series": "O in conducting borides, oxides and phosphides, at vacancies", "what_changes": "the host", "about": "These values are gathered from the members' own records, and the series may have further members that aren't given here. A pair of members is compared in the methods that have both. The methods disagree on it if two put it in opposite orders, each by more than any stated margin, and it's otherwise too close to tell if one is within that margin. Signs are counted likewise. A percentage is null where the mean size is within the margin. Agreement between methods doesn't show that they're right.", "quantities": [{"quantity": "the static solution energy from the guest's element, with the removed atom going to its own pure element, in eV", "methods_and_checks": ["The guest's element is taken as O₂ gas. Calculated in VASP, in an ideal crystal, at r²SCAN's structures, which began from learned potentials' searches. The other methods are single points. We found no sound measurement for this sort of guest and host, so these values are unchecked."], "members": [{"member": "TiB₂ (B site)", "r²SCAN": 2.45, "r²SCAN+rVV10": 2.38, "PBEsol": 2.4, "RPBE": 2.72}, {"member": "TiB₂ (Ti site)", "r²SCAN": 5.64, "r²SCAN+rVV10": 5.65, "PBEsol": 5.86, "RPBE": 5.69}, {"member": "ZrB₂ (B site)", "r²SCAN": 1.4, "r²SCAN+rVV10": 1.34, "PBEsol": 1.47, "RPBE": 1.82}, {"member": "ZrB₂ (Zr site)", "r²SCAN": 4.81, "r²SCAN+rVV10": 4.87, "PBEsol": 5.15, "RPBE": 4.98}, {"member": "NbB₂ (B site)", "note": "Its own record lists a doubt.", "r²SCAN": 0.84, "r²SCAN+rVV10": 0.78, "PBEsol": 1.05, "RPBE": 1.31}, {"member": "NbB₂ (Nb site)", "note": "Its own record lists a doubt.", "r²SCAN": 1.76, "r²SCAN+rVV10": 1.79, "PBEsol": 2.19, "RPBE": 2.15}, {"member": "MoP (Mo site)", "r²SCAN": 1.64, "r²SCAN+rVV10": 1.62, "PBEsol": 1.61, "RPBE": 1.85}, {"member": "MoP (P site)", "r²SCAN": 0.7, "r²SCAN+rVV10": 0.68, "PBEsol": 0.81, "RPBE": 0.93}, {"member": "HfB₂ (B site)", "r²SCAN": 1.82, "r²SCAN+rVV10": 1.77, "PBEsol": 1.86, "RPBE": 2.15}, {"member": "HfB₂ (Hf site)", "r²SCAN": 4.79, "r²SCAN+rVV10": 4.86, "PBEsol": 5.05, "RPBE": 4.82}, {"member": "TaB₂ (B site)", "note": "Its own record lists a doubt.", "r²SCAN": 0.34, "r²SCAN+rVV10": 0.28, "PBEsol": 0.62, "RPBE": 0.79}, {"member": "TaB₂ (Ta site)", "note": "Its own record lists a doubt.", "r²SCAN": 0.64, "r²SCAN+rVV10": 0.67, "PBEsol": 1.14, "RPBE": 1.0}], "agreement": {"margin": 0.03, "all methods": {"on_each_member's_sign": {"agree": 12, "disagree": 0}, "on_each_pair's_order": {"agree": 61, "disagree": 3, "too_close_to_tell": 2}}, "r²SCAN+rVV10 against r²SCAN": {"on_each_member's_sign": {"agree": 12, "disagree": 0}, "on_each_pair's_order": {"agree": 63, "disagree": 0, "too_close_to_tell": 3}, "mean_difference": -0.0117, "mean_absolute_difference_as_percent_of_the_mean_size": 2.0, "mean_absolute_difference_in_changes_between_members_as_percent_of_their_mean_size": 2.9}, "PBEsol against r²SCAN": {"on_each_member's_sign": {"agree": 12, "disagree": 0}, "on_each_pair's_order": {"agree": 62, "disagree": 3, "too_close_to_tell": 1}, "mean_difference": 0.198, "mean_absolute_difference_as_percent_of_the_mean_size": 9.5, "mean_absolute_difference_in_changes_between_members_as_percent_of_their_mean_size": 10.3}, "RPBE against r²SCAN": {"on_each_member's_sign": {"agree": 12, "disagree": 0}, "on_each_pair's_order": {"agree": 62, "disagree": 1, "too_close_to_tell": 3}, "mean_difference": 0.282, "mean_absolute_difference_as_percent_of_the_mean_size": 12.6, "mean_absolute_difference_in_changes_between_members_as_percent_of_their_mean_size": 8.6}}}, {"quantity": "the static binding energy of an interstitial guest to the vacancy, positive where they attract, in eV", "methods_and_checks": ["Calculated in VASP, in an ideal crystal, at r²SCAN's structures, which began from learned potentials' searches. The other methods are single points. We found no sound measurement for this sort of guest and host, so these values are unchecked."], "members": [{"member": "TiB₂ (B site)", "r²SCAN": 3.23, "r²SCAN+rVV10": 3.24, "PBEsol": 3.35, "RPBE": 3.17}, {"member": "TiB₂ (Ti site)", "r²SCAN": 1.98, "r²SCAN+rVV10": 2.0, "PBEsol": 2.13, "RPBE": 2.03}, {"member": "ZrB₂ (B site)", "r²SCAN": 3.09, "r²SCAN+rVV10": 3.15, "PBEsol": 3.26, "RPBE": 3.04}, {"member": "ZrB₂ (Zr site)", "r²SCAN": 1.68, "r²SCAN+rVV10": 1.74, "PBEsol": 1.91, "RPBE": 1.8}, {"member": "NbB₂ (B site)", "note": "Its own record lists a doubt.", "r²SCAN": 1.0, "r²SCAN+rVV10": 1.03, "PBEsol": 1.16, "RPBE": 1.04}, {"member": "NbB₂ (Nb site)", "note": "Its own record lists a doubt.", "r²SCAN": 1.24, "r²SCAN+rVV10": 1.29, "PBEsol": 1.51, "RPBE": 1.34}, {"member": "MoP (Mo site)", "r²SCAN": 0.89, "r²SCAN+rVV10": 0.93, "PBEsol": 1.1, "RPBE": 1.01}, {"member": "MoP (P site)", "r²SCAN": 2.73, "r²SCAN+rVV10": 2.78, "PBEsol": 2.69, "RPBE": 2.62}, {"member": "HfB₂ (B site)", "r²SCAN": 2.92, "r²SCAN+rVV10": 2.96, "PBEsol": 3.04, "RPBE": 2.85}, {"member": "HfB₂ (Hf site)", "r²SCAN": 1.74, "r²SCAN+rVV10": 1.78, "PBEsol": 1.91, "RPBE": 1.82}, {"member": "TaB₂ (B site)", "note": "Its own record lists a doubt.", "r²SCAN": 0.54, "r²SCAN+rVV10": 0.57, "PBEsol": 0.7, "RPBE": 0.57}, {"member": "TaB₂ (Ta site)", "note": "Its own record lists a doubt.", "r²SCAN": 0.92, "r²SCAN+rVV10": 0.96, "PBEsol": 1.21, "RPBE": 0.99}], "agreement": {"margin": 0.03, "all methods": {"on_each_member's_sign": {"agree": 12, "disagree": 0}, "on_each_pair's_order": {"agree": 62, "disagree": 1, "too_close_to_tell": 3}}, "r²SCAN+rVV10 against r²SCAN": {"on_each_member's_sign": {"agree": 12, "disagree": 0}, "on_each_pair's_order": {"agree": 65, "disagree": 0, "too_close_to_tell": 1}, "mean_difference": 0.0392, "mean_absolute_difference_as_percent_of_the_mean_size": 2.1, "mean_absolute_difference_in_changes_between_members_as_percent_of_their_mean_size": 1.5}, "PBEsol against r²SCAN": {"on_each_member's_sign": {"agree": 12, "disagree": 0}, "on_each_pair's_order": {"agree": 63, "disagree": 1, "too_close_to_tell": 2}, "mean_difference": 0.167, "mean_absolute_difference_as_percent_of_the_mean_size": 9.5, "mean_absolute_difference_in_changes_between_members_as_percent_of_their_mean_size": 8.2}, "RPBE against r²SCAN": {"on_each_member's_sign": {"agree": 12, "disagree": 0}, "on_each_pair's_order": {"agree": 63, "disagree": 0, "too_close_to_tell": 3}, "mean_difference": 0.0267, "mean_absolute_difference_as_percent_of_the_mean_size": 4.1, "mean_absolute_difference_in_changes_between_members_as_percent_of_their_mean_size": 8.3}}}]}